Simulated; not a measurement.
{"formula": "FrP2IO8", "space_group": "C2/m", "property": "effective masses", "method": {"name": "r²SCAN without spin–orbit coupling or phonons, as the bare bands' conductivity masses, averaged over each edge's carriers at 300 K", "program": "The DFT code and BoltzTraP2 26.3.1", "known_error": "In our tests against HSE06 with spin–orbit coupling, r²SCAN's mean masses were 8% off for the electrons of 12 semiconductors and 13% off for the holes of nine, which were mostly too light."}, "notes": ["A carrier's mass is the harmonic mean over directions.", "The distance to the next band is the least at one k-point, among the states within 0.1 eV of the edge.", "Spin–orbit coupling on its heavy atoms can change the masses markedly.", "Values are capped at 50 mₑ. A heavier mass is only rough, and the interpolation's noise can make it far too light.", "Coordinates of k are in the reciprocal axes of the conventional cell.", "The remaining notes are on the crystal's structure and ground state.", "Nearly all the compounds of Fr from which the hull is built are copies of like elements' compounds, so a missing competing phase is likelier than usual.", "The gap in r²SCAN is typically 20 to 30% too narrow, by our tests.", "With spin–orbit coupling a gap in r²SCAN is usually too narrow, so it needn't be nearer the real one than the gap without."], "values": {"electron_mass_mₑ": 1.1, "electron_masses_by_direction_mₑ": {"along b": 0.38, "at 12° from a": 16, "at 12° from the normal to the ab plane": "over 50"}, "electron_density_of_states_mass_mₑ": 4.5, "effective_density_of_conduction_states_at_300_K_per_cm3": 2.4e+20, "conduction_bottom_at": "zone-boundary point k = (1, 0, −0.5)", "distance_to_the_next_conduction_band_eV": 0.39, "hole_mass_mₑ": 2.6, "hole_masses_by_direction_mₑ": {"along b": 1.4, "at 8° from a": 3.0, "at 8° from the normal to the ab plane": 8.8}, "hole_density_of_states_mass_mₑ": 4.4, "effective_density_of_valence_states_at_300_K_per_cm3": 2.3e+20, "valence_top_at": "near k = (0.02, 0.37, 0.49)", "distance_to_the_next_valence_band_eV": 0.69}, "structure": {"cell": {"a": 8.34, "b": 5.359, "c": 9.167, "beta": 96.59}, "sites": [["Fr", "2a", 0, 0, 0], ["P", "4i", 0.3769, 0, 0.6843], ["I", "2c", 0, 0, 0.5], ["O", "4i", 0.248, 0, 0.5458], ["O", "4i", 0.3164, 0, 0.8297], ["O", "8j", 0.0137, 0.2654, 0.334]], "relaxed_in": "r²SCAN", "starting_structure": "a guess, made by putting other elements into another crystal's structure, with its cell estimated from like compounds, by learned potentials and a fit to DFT's volumes"}, "ground_state": {"method": "r²SCAN", "program": "dft", "energy_above_hull_meV_per_atom": 25, "magnetic_order": "none"}, "notes_on_the_results": {"notes": ["Electrons, whose edge lies at the zone-boundary point k = (1, 0, −0.5): 0.38 mₑ along b, 15.7 at 12° from a and 84 at 12° from the normal to the ab plane, with a harmonic mean of 1.10. Their density-of-states mass, with all bands and valleys, is 4.49 mₑ. At the edge's own wavevector, the next band lies 0.96 eV higher. Among the states within 0.1 eV of the edge, that vertical distance falls to about 0.39 eV."]}, "run_times": {"this_property": ["r²SCAN single point with band energies, 5 runs (12 atoms, 50 k-points): from 5 s (bands at 82 k-points) to 29 s (bands at 320 k-points) on 16 vCPUs, summing to 92 s.", "r²SCAN single point with band energies (12 atoms, 50 k-points, bands at 1 k-point): 17 s on 4 vCPUs (Intel Xeon).", "BoltzTraP2, band interpolation and Boltzmann transport (12 atoms, 3 bands, 588 irreducible k-points): 7 s on 4 vCPUs (Intel Xeon).", "Together these used 26 vCPU-minutes."]}}